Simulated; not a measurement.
{"series": "Paramagnetic defects on a site of N in β-Si₃N₄, at the charge +2", "what_changes": "what is there (a small v is a vacancy)", "about": "These values are gathered from the members' own records, and the series may have further members that aren't given here. A pair of members is compared in the methods that have both. The methods disagree on it if two put it in opposite orders, each by more than any stated margin, and it's otherwise too close to tell if one is within that margin. Signs are counted likewise. A percentage is null where the mean size is within the margin. Agreement between methods doesn't show that they're right.", "quantities": [{"quantity": "the principal hyperfine coupling of ¹⁴N, for the shell and along the axis where it's largest in HSE06, in MHz", "methods_and_checks": ["These are calculated by DFT in VASP, in HSE06, a dielectric-dependent PBE0, r²SCAN and PBEsol, all at HSE06's static structure, with no spin–orbit coupling. Even in the hybrids, a small isotropic part can be off by tens of per cent or more for that reason, as each record's tests on radicals show. Each cell has one k-point. For the same spin density a coupling goes as 1/S. Against measured couplings, HSE06's median error in size was 7% for nuclei other than transition-metal guests' own, which passed our check, and 39% for those, which missed it: d³ and d⁵ ions were too small, and the d⁷ and d⁸ ions of Co, Ni and Cu too large."], "members": [{"member": "Ge_N, S = 1/2", "note": "on site 1 of N's 2 kinds (3 Si at a mean 1.73 Å in the crystal); never the lowest charge", "HSE06": 29.1, "DD-PBE0": 29.1, "r²SCAN": 30.8, "PBEsol": 25.3}, {"member": "Se_N, S = 1/2", "note": "on site 1 of N's 2 kinds (3 Si at a mean 1.73 Å in the crystal)", "HSE06": 40.0, "DD-PBE0": 40.0, "r²SCAN": 43.9, "PBEsol": 33.2}, {"member": "Si_N, S = 1/2", "note": "on site 1 of N's 2 kinds (3 Si at a mean 1.73 Å in the crystal)", "HSE06": 29.2, "DD-PBE0": 29.2, "r²SCAN": 31.4, "PBEsol": 24.0}, {"member": "v_N, S = 1/2", "note": "on site 1 of N's 2 kinds (3 Si at a mean 1.73 Å in the crystal); never the lowest charge", "HSE06": 17.2, "DD-PBE0": 17.3, "r²SCAN": 18.7, "PBEsol": 16.1}], "agreement": {"margin": 1.0, "all methods": {"on_each_member's_sign": {"agree": 4, "disagree": 0}, "on_each_pair's_order": {"agree": 5, "disagree": 0, "too_close_to_tell": 1}}, "DD-PBE0 against HSE06": {"on_each_member's_sign": {"agree": 4, "disagree": 0}, "on_each_pair's_order": {"agree": 5, "disagree": 0, "too_close_to_tell": 1}, "mean_difference": 0.025, "mean_absolute_difference_as_percent_of_the_mean_size": 0.1, "mean_absolute_difference_in_changes_between_members_as_percent_of_their_mean_size": 0.4}, "r²SCAN against HSE06": {"on_each_member's_sign": {"agree": 4, "disagree": 0}, "on_each_pair's_order": {"agree": 5, "disagree": 0, "too_close_to_tell": 1}, "mean_difference": 2.32, "mean_absolute_difference_as_percent_of_the_mean_size": 8.1, "mean_absolute_difference_in_changes_between_members_as_percent_of_their_mean_size": 11.2}, "PBEsol against HSE06": {"on_each_member's_sign": {"agree": 4, "disagree": 0}, "on_each_pair's_order": {"agree": 5, "disagree": 0, "too_close_to_tell": 1}, "mean_difference": -4.22, "mean_absolute_difference_as_percent_of_the_mean_size": 14.6, "mean_absolute_difference_in_changes_between_members_as_percent_of_their_mean_size": 27.0}}}, {"quantity": "the principal hyperfine coupling of ²⁹Si, for the shell and along the axis where it's largest in HSE06, in MHz", "methods_and_checks": ["These are calculated by DFT in VASP, in HSE06, a dielectric-dependent PBE0, r²SCAN and PBEsol, all at HSE06's static structure, with no spin–orbit coupling. Even in the hybrids, a small isotropic part can be off by tens of per cent or more for that reason, as each record's tests on radicals show. Each cell has one k-point. For the same spin density a coupling goes as 1/S. Against measured couplings, HSE06's median error in size was 7% for nuclei other than transition-metal guests' own, which passed our check, and 39% for those, which missed it: d³ and d⁵ ions were too small, and the d⁷ and d⁸ ions of Co, Ni and Cu too large."], "members": [{"member": "Ge_N, S = 1/2", "note": "on site 1 of N's 2 kinds (3 Si at a mean 1.73 Å in the crystal); never the lowest charge", "HSE06": -94.3, "DD-PBE0": -94.7, "r²SCAN": -97.5, "PBEsol": -94.8}, {"member": "Se_N, S = 1/2", "note": "on site 1 of N's 2 kinds (3 Si at a mean 1.73 Å in the crystal)", "HSE06": 10.1, "DD-PBE0": 10.1, "r²SCAN": 9.91, "PBEsol": 6.79}, {"member": "Si_N, S = 1/2", "note": "on site 1 of N's 2 kinds (3 Si at a mean 1.73 Å in the crystal)", "HSE06": -108.0, "DD-PBE0": -108.0, "r²SCAN": -111.0, "PBEsol": -105.0}, {"member": "v_N, S = 1/2", "note": "on site 1 of N's 2 kinds (3 Si at a mean 1.73 Å in the crystal); never the lowest charge", "HSE06": -122.0, "DD-PBE0": -120.0, "r²SCAN": -142.0, "PBEsol": -130.0}], "agreement": {"margin": 1.0, "all methods": {"on_each_member's_sign": {"agree": 4, "disagree": 0}, "on_each_pair's_order": {"agree": 6, "disagree": 0}}, "DD-PBE0 against HSE06": {"on_each_member's_sign": {"agree": 4, "disagree": 0}, "on_each_pair's_order": {"agree": 6, "disagree": 0}, "mean_difference": 0.4, "mean_absolute_difference_as_percent_of_the_mean_size": 0.7, "mean_absolute_difference_in_changes_between_members_as_percent_of_their_mean_size": 1.8}, "r²SCAN against HSE06": {"on_each_member's_sign": {"agree": 4, "disagree": 0}, "on_each_pair's_order": {"agree": 6, "disagree": 0}, "mean_difference": -6.6, "mean_absolute_difference_as_percent_of_the_mean_size": 7.9, "mean_absolute_difference_in_changes_between_members_as_percent_of_their_mean_size": 14.5}, "PBEsol against HSE06": {"on_each_member's_sign": {"agree": 4, "disagree": 0}, "on_each_pair's_order": {"agree": 6, "disagree": 0}, "mean_difference": -2.2, "mean_absolute_difference_as_percent_of_the_mean_size": 4.4, "mean_absolute_difference_in_changes_between_members_as_percent_of_their_mean_size": 8.7}}}]}